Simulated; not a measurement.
{"property": "how strain changes a point defect's energies", "host": "α-quartz", "formula": "SiO2", "defect": "Pd on a site of Si", "symbol": "Pd_Si", "method": "Plane-wave PAW DFT, in a supercell of 144 sites with one k-point away from Γ, Gaussian smearing of 0.01 eV and no symmetry, at 0 K and without vibrations, dispersion or spin–orbit coupling. Each charge starts from its own lowest site, structure and spin, which a search of many sites, rebonded shapes and random moves had found in r²SCAN and HSE06, without strain. HSE06 relaxed the atoms to 0.005 eV/Å without strain, and to 0.01 at each strain of the series. DD-r²SCAN, r²SCAN and HSEsol each moved the atoms again, without strain. Each method has its own lattice and elastic constants, and its cutoff's middle is 510 eV in HSE06, 570 eV in DD-r²SCAN, 570 eV in r²SCAN and 570 eV in HSEsol. DD-r²SCAN is a dielectric-dependent global hybrid on r²SCAN, whose 41.7% of exact exchange is the inverse of r²SCAN's optical permittivity. G₀W₀ gives only the slope of the host's gap, on r²SCAN's orbitals and lattice and among 4×4×2 k-points, and warned that its gap or screening isn't converged. Each relaxed cell was searched for lower electronic states, with an open shell's net spin held. A strained one starts from the unstrained structure and magnetic order, so another form may come lower under strain. Dipoles come from the stress less the perfect supercell's, averaged over the defect's own symmetry. Charged formation energies have Kumagai and Oba's correction, with r²SCAN's static permittivity and its slope in the strain. Their dipoles take the band edge's own slope, in place of the program's estimated offset.", "known_error": "Against measurements, and as a share of their mean size, HSE06 missed the volumes of 12 dopants in Si, Ge, GaAs and diamond by 20% on average, the pressure shifts of 16 levels in Si, Ge, GaAs and InP by 19%, and the traceless dipoles of 6 defects in Si and diamond by 26%, with every clear sign right. Most of those levels' shifts are largely the band's own. No other host was checked, and so no oxide or nitride.", "definitions": "Strain and stress are positive in tension. The conventional cell's a lies along x and its b in the plane of x and y, and tensors are listed as xx, yy, zz, yz, xz and xy. The elastic dipole is minus the formation energy's slope in the strain, with the atoms' chemical potentials fixed. The relaxation volume is that energy's slope in the pressure, where 1 Å³ is 6.24 meV/GPa. It's the crystal's change of volume at a fixed number of sites. An atom's listed neighbours are only its nearest, and may leave out bonds that are over about a tenth longer. A charged defect's values depend on where its electrons go, and have the Fermi level tied to the valence band's top unless they name the conduction band. Where a strain splits either edge, dipoles and slopes take its mean, while the series takes the highest valence state and the lowest conduction one. Under biaxial strain the crystal is a film on the named plane with a free face, and under uniaxial stress a bar along the named direction with free sides, both by linear elasticity. Slopes are for the printed orientation under each equivalent plane or direction. The series takes at each sign the one that lowers the energy most, as if the defect could turn. Each charge is oriented and turned by itself, so the difference of two charges' printed slopes needn't be a level's. The values hold only for the printed form and its copies under the host's symmetry. Any form on an unlike site or along an unlike bond wasn't strained, though it can lie close in energy and have slopes of the other sign.", "notes": ["In this host relaxation volumes, and the slopes that follow from them, can depend on the supercell's size. In r²SCAN a larger supercell changed 5 of 14 tested states' relaxation volumes in this host by 12 to 26%.", "A charged state's volume from the pressure series' energies is rough in this host. A level that involves a strongly relaxed state can depend on the cell. ", "At the charge 0: Another spin lay close in the search, so the spin is uncertain.", "By the search it can also take the charge -3 and -2, at which it wasn't strained.", "All the methods share a supercell and k-point that needn't have the host's symmetry. Where an unpaired electron has nearly equal orbitals to choose from, that can pick one or turn the dipole.", "DD-r²SCAN has no value for the charge +1, since its spin was shared out differently."], "host_crystal": {"space_group": "P3_221", "a_b_c_Å": {"HSE06": [4.982, 4.982, 5.467], "DD-r²SCAN": [4.904, 4.904, 5.392], "r²SCAN": [4.919, 4.919, 5.416], "HSEsol": [4.932, 4.932, 5.418]}, "volume_per_atom_Å3": {"HSE06": 13.06, "DD-r²SCAN": 12.48, "r²SCAN": 12.61, "HSEsol": 12.68}, "bulk_modulus_GPa": {"HSE06": 32, "DD-r²SCAN": 36, "r²SCAN": 38, "HSEsol": 31}, "elastic_constants_in_HSE06_GPa": {"C11": 87, "C12": -3, "C13": 7, "C14": 20, "C24": -20, "C33": 94, "C44": 55, "C56": 20, "C66": 45}, "band_gap_eV": {"HSE06": 7.7, "DD-r²SCAN": 10.63, "r²SCAN": 6.61, "HSEsol": 7.73}, "gap_under_pressure_meV_per_GPa": {"HSE06": 105.0, "DD-r²SCAN": 129.0, "r²SCAN": 93.1, "HSEsol": 104.0, "G₀W₀": 77.2}, "dipole_to_add_per_unit_charge_for_the_conduction_band_in_HSE06_eV": [3.5, 3.5, 3.0, 0.0, 0.0, 0.0]}, "states": [{"charge": 1, "net_spin_μB": 1, "structure_in_HSE06": {"point_group_within_0.04_Å": "1", "in_words": "One Pd has 4 O at 1.82 to 1.88 Å, and lies 0.15 Å from a site of Si, which in the perfect crystal has 4 neighbours at a mean 1.61 Å. The host's other largest moves are O by 0.49 Å, O by 0.48 Å, O by 0.42 Å and O by 0.39 Å. The largest moments, in μB, are 0.32 on Pd, 0.26 on O and 0.25 on O.", "nearest_atoms_Å": ["Pd 0.00 0.00 0.00", "O 0.03 -1.08 -1.47", "O -0.91 -0.48 1.50", "O -0.02 1.58 -1.02", "O 1.41 0.77 0.97"]}, "Bader_charges_and_volumes_in_HSE06": "Pd +1.62 e and 15.2 Å³; the perfect host's O -1.68 e and 18.2 Å³; the perfect host's Si +3.35 e and 2.7 Å³", "elastic_dipole_eV": {"HSE06": [-4.9, -1.3, 5.1, 0.1, -0.1, 2.7], "r²SCAN": [-3.6, -1.3, 6.4, 0.1, -0.1, 1.7], "HSEsol": [-4.7, -1.7, 5.3, 0.1, -0.1, 2.3]}, "relaxation_volume_Å3": {"HSE06": -3.8, "r²SCAN": -0.2, "HSEsol": -4.1}, "relaxation_volume_with_the_Fermi_level_at_the_conduction_band_Å3": {"HSE06": 13.1, "r²SCAN": 14.8, "HSEsol": 12.6}, "slopes_of_the_formation_energy": {"meV_per_%_of_biaxial_strain": {"(0 0 1)": {"HSE06": 70, "r²SCAN": 64, "HSEsol": 70}}, "meV_per_%_of_strain_under_uniaxial_stress": {"[1 0 0]": {"HSE06": 52, "r²SCAN": 40, "HSEsol": 49}, "[1 1 0]": {"HSE06": -1, "r²SCAN": 2, "HSEsol": 0}, "[0 1 0]": {"HSE06": 48, "r²SCAN": 37, "HSEsol": 45}}}}, {"charge": 0, "net_spin_μB": 2, "structure_in_HSE06": {"point_group_within_0.04_Å": "1", "in_words": "One Pd has 4 O at 1.89 to 1.90 Å, and lies on a site of Si, which in the perfect crystal has 4 neighbours at a mean 1.61 Å. The host's other largest moves are O by 0.64 Å, O by 0.61 Å, O by 0.47 Å and O by 0.45 Å. The largest moments, in μB, are 0.87 on Pd, 0.26 on O, 0.26 on O and 0.25 on O.", "nearest_atoms_Å": ["Pd 0.00 0.00 0.00", "O 0.02 1.53 -1.12", "O 1.37 0.79 1.06", "O -0.21 -1.33 -1.33", "O -1.00 -0.79 1.40"]}, "Bader_charges_and_volumes_in_HSE06": "Pd +1.49 e and 15.8 Å³", "elastic_dipole_eV": {"HSE06": [-3.9, 1.4, 6.3, -0.7, 1.9, 4.3], "DD-r²SCAN": [-3.3, 1.1, 6.8, -0.9, 2.2, 3.6], "r²SCAN": [-2.6, 1.1, 6.7, -0.7, 1.7, 3.0], "HSEsol": [-3.7, 1.1, 6.3, -0.7, 1.9, 3.9]}, "relaxation_volume_Å3": {"HSE06": 4.6, "DD-r²SCAN": 5.1, "r²SCAN": 5.4, "HSEsol": 4.3}, "slopes_of_the_formation_energy": {"meV_per_%_of_biaxial_strain": {"(0 0 1)": {"HSE06": 34, "DD-r²SCAN": 33, "r²SCAN": 31, "HSEsol": 34}}, "meV_per_%_of_strain_under_uniaxial_stress": {"[1 0 0]": {"HSE06": 42, "DD-r²SCAN": 35, "r²SCAN": 32, "HSEsol": 39}, "[1 1 0]": {"HSE06": -29, "DD-r²SCAN": -24, "r²SCAN": -22, "HSEsol": -27}, "[0 1 0]": {"HSE06": 37, "DD-r²SCAN": 31, "r²SCAN": 28, "HSEsol": 34}}}}, {"charge": -1, "net_spin_μB": 1, "structure_in_HSE06": {"point_group_within_0.04_Å": "2", "in_words": "One Pd has 4 O at 1.93 to 1.94 Å, and lies 0.25 Å from a site of Si, which in the perfect crystal has 4 neighbours at a mean 1.61 Å. One O lies between the sites, with 1 Si at 1.57 Å and 1 Pd at 1.93 Å. A second has the same distances. A site of O, which in the perfect crystal has 2 neighbours at a mean 1.61 Å, is empty, with 1 Pd at 1.48 Å and 1 Si at 1.88 Å from its middle. A site of O, which in the perfect crystal has 2 neighbours at a mean 1.61 Å, is empty, with 1 Pd at 1.48 Å and 1 Si at 1.87 Å from its middle. The host's other largest moves are O by 0.58 Å, O by 0.57 Å, O by 0.46 Å and O by 0.46 Å. The largest moments, in μB, are 0.64 on Pd, 0.14 on O and 0.14 on O.", "nearest_atoms_Å": ["Pd -0.20 0.35 0.00", "O -1.62 -0.82 0.58", "O 1.52 0.99 -0.57", "Si -2.04 -1.58 1.89", "Si 2.38 0.98 -1.89", "O -1.21 0.77 -1.60", "O -0.06 1.43 1.60", "O 1.99 2.20 -2.87", "O -2.90 -0.62 2.87"]}, "Bader_charges_and_volumes_in_HSE06": "Pd +1.41 e and 17.6 Å³; O -1.42 e and 17.0 Å³; O -1.42 e and 17.0 Å³", "elastic_dipole_eV": {"HSE06": [6.2, 2.0, 5.2, 2.4, 4.2, 3.6], "DD-r²SCAN": [5.7, 2.9, 3.2, 1.2, 2.0, 2.4], "r²SCAN": [5.6, 3.3, 2.1, 0.9, 1.5, 2.0], "HSEsol": [5.7, 2.8, 4.7, 2.0, 3.4, 2.5]}, "relaxation_volume_Å3": {"HSE06": 22.2, "DD-r²SCAN": 17.7, "r²SCAN": 15.9, "HSEsol": 22.5}, "relaxation_volume_with_the_Fermi_level_at_the_conduction_band_Å3": {"HSE06": 5.4, "DD-r²SCAN": -3.0, "r²SCAN": 0.9, "HSEsol": 5.9}, "slopes_of_the_formation_energy": {"meV_per_%_of_biaxial_strain": {"(0 0 1)": {"HSE06": -74, "DD-r²SCAN": -80, "r²SCAN": -83, "HSEsol": -79}}, "meV_per_%_of_strain_under_uniaxial_stress": {"[1 0 0], [1 1 0]": {"HSE06": -48, "DD-r²SCAN": -45, "r²SCAN": -45, "HSEsol": -43}, "[0 1 0]": {"HSE06": -11, "DD-r²SCAN": -12, "r²SCAN": -14, "HSEsol": -19}}}}], "levels": [{"transition": "(+1/0)", "above_the_valence_band_eV": {"HSE06": 0.84, "r²SCAN": 0.42, "HSEsol": 0.9}, "growth_of_its_distance_from_the_valence_band_meV_per_GPa": {"HSE06": 53, "r²SCAN": 35, "HSEsol": 52}, "growth_of_its_distance_from_the_conduction_band_meV_per_GPa": {"HSE06": 53, "r²SCAN": 58, "HSEsol": 52}}, {"transition": "(0/-1)", "above_the_valence_band_eV": {"HSE06": 2.7, "DD-r²SCAN": 4.05, "r²SCAN": 2.31, "HSEsol": 2.78}, "growth_of_its_distance_from_the_valence_band_meV_per_GPa": {"HSE06": 110, "DD-r²SCAN": 79, "r²SCAN": 65, "HSEsol": 114}, "growth_of_its_distance_from_the_conduction_band_meV_per_GPa": {"HSE06": -5, "DD-r²SCAN": 50, "r²SCAN": 28, "HSEsol": -10}}], "agreement_of_the_methods": "Each of the defect's volumes and slopes has 3 to 4 methods. Of the 19 that aren't close to zero, they differ on the sign of 2 (the volume of the charge -1 at the conduction band and the shift of (0/-1) from the conduction band), and their range is a median 23% of the largest size. They agree on the order of the charges' volumes.", "series_in_HSE06": {"hydrostatic_pressure": {"volume_change_%": [-1.5, 0.0, 1.5], "pressure_GPa": [0.52, 0.0, -0.45], "band_gap_eV": [7.754, 7.702, 7.649], "charge_+1": {"change_in_formation_energy_meV": [-9, 0, 17], "the_same_at_the_conduction_band_meV": [43, 0, -36], "mean_distance_from_Pd_to_its_4_nearest_O_Å": [1.851, 1.853, 1.854]}, "charge_0": {"change_in_formation_energy_meV": [15, 0, -11], "mean_distance_from_Pd_to_its_4_nearest_O_Å": [1.894, 1.895, 1.897]}, "charge_-1": {"change_in_formation_energy_meV": [62, 0, -66], "mean_distance_from_Pd_to_its_4_nearest_O_Å": [1.939, 1.932, 1.927]}, "(+1/0)_above_the_valence_band_eV": [0.861, 0.837, 0.808], "(0/-1)_above_the_valence_band_eV": [2.745, 2.698, 2.643]}, "biaxial_strain_on_(0 0 1)": {"strain_%": [-2.0, -1.0, 0.0, 1.0, 2.0], "stress_GPa": [-1.82, -0.88, 0.0, 0.78, 1.53], "volume_change_per_unit_strain": 1.85, "band_gap_eV": [7.834, 7.768, 7.702, 7.633, 7.55], "rise_of_the_valence_top_beyond_its_mean_slope_meV": [-1, -1, 0, 4, 21], "charge_+1": {"change_in_formation_energy_meV": [-136, -69, 0, 75, 170], "the_same_at_the_conduction_band_meV": [-5, -3, 0, 6, 18], "mean_distance_from_Pd_to_its_4_nearest_O_Å": [1.849, 1.851, 1.853, 1.854, 1.856]}, "charge_0": {"change_in_formation_energy_meV": [-65, -34, 0, 37, 79], "mean_distance_from_Pd_to_its_4_nearest_O_Å": [1.892, 1.893, 1.895, 1.898, 1.9]}, "charge_-1": {"change_in_formation_energy_meV": [157, 76, 0, -68, -124], "mean_distance_from_Pd_to_its_4_nearest_O_Å": [1.935, 1.934, 1.932, 1.931, 1.931]}, "(+1/0)_above_the_valence_band_eV": [0.909, 0.872, 0.837, 0.799, 0.746], "(0/-1)_above_the_valence_band_eV": [2.92, 2.807, 2.698, 2.592, 2.494]}, "uniaxial_stress_along_[1 0 0]_unless_another_is_named": {"strain_%": [-1.0, 0.0, 1.0], "stress_GPa": [-0.8, 0.0, 0.8], "volume_change_per_unit_strain": 0.89, "band_gap_eV": [7.733, 7.702, 7.657], "rise_of_the_valence_top_beyond_its_mean_slope_meV": [0, 0, 13], "charge_+1": {"direction": ["[1 0 0]", null, "[1 1 0]"], "change_in_formation_energy_meV": [-52, 0, 8], "the_same_at_the_conduction_band_meV": [-22, 0, -38], "mean_distance_from_Pd_to_its_4_nearest_O_Å": [1.852, 1.853, 1.854]}, "charge_0": {"direction": ["[1 0 0]", null, "[1 1 0]"], "change_in_formation_energy_meV": [-41, 0, -33], "mean_distance_from_Pd_to_its_4_nearest_O_Å": [1.894, 1.895, 1.895]}, "charge_-1": {"direction": ["[0 1 0]", null, "[1 0 0]"], "change_in_formation_energy_meV": [17, 0, -63], "mean_distance_from_Pd_to_its_4_nearest_O_Å": [1.933, 1.932, 1.93]}, "(+1/0)_above_the_valence_band_eV": [0.848, 0.837, 0.796], "(0/-1)_above_the_valence_band_eV": [2.755, 2.698, 2.668]}}, "run_times": ["HSE06 relaxation and search for lower states of the perfect supercell, in the DFT code (144 atoms): 24 s on one H200.", "HSE06 relaxation and search for lower states, in the DFT code, 3 runs (144 atoms): 31 to 49 s each on one H100.", "HSE06 relaxations and searches for lower states under strain of the perfect supercell, in the DFT code, 2 runs (144 atoms): 36 to 37 s each on one H100.", "HSE06 relaxations and searches for lower states under strain of the perfect supercell, in the DFT code, 3 runs (144 atoms): 38 to 68 s each on one H200.", "HSE06 relaxations and searches for lower states under strain, in the DFT code, 3 runs (144 atoms): 159 to 229 s each on one H100.", "DD-r²SCAN relaxation and search for lower states of the perfect supercell, in the DFT code (144 atoms): 47 s on one H200.", "DD-r²SCAN relaxation and search for lower states, in the DFT code, 3 runs (144 atoms): 49 to 205 s each on one H100.", "r²SCAN relaxation and search for lower states of the perfect supercell, in the DFT code (144 atoms): 97 s on 8 vCPUs (AMD EPYC).", "r²SCAN relaxation and search for lower states, in the DFT code, 3 runs (144 atoms): 207 to 270 s each on 8 vCPUs (AMD EPYC, Intel Xeon).", "HSEsol relaxation and search for lower states of the perfect supercell, in the DFT code (144 atoms): 46 s on one H200.", "HSEsol relaxation and search for lower states, in the DFT code, 3 runs (144 atoms): 46 to 53 s each on one H100."]}